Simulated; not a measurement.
{"formula": "YRhBi", "space_group": "P-62m", "property": "orbital make-up of the electronic states", "method": {"name": "r²SCAN, with Löwdin's projections of the states", "program": "our DFT code", "known_error": "In our tests on 61 crystals, our DFT code and VASP agreed within 0.05 eV on a centre and 1 point on a share nine times in ten, but another choice of orbitals often changes a share by 10 to 60% of itself, and typically moves a centre by 0.1 eV, or by 0.3 for an early metal's d and 0.7 for a metal's p."}, "notes": ["Our DFT code projects the states on free atoms' orbitals, made orthogonal by Löwdin's method, and our own script averages over energy, so counts and shares are approximate.", "A shell's centre is the mean energy of the middle 80% of its filled states, over all its element's atoms, and its marks are the means around their 10% and 90% points. Its count includes its share of the bonds, so a formally empty shell has one too.", "Energies are from the Fermi level, and states are counted down to −12 eV, or −17 for Y 4d, Bi 6s and Bi 6p. A shell may have gaps between its marks, so its centre is a mean and needn't be a level. Weight in a distant band can pull a mark far out, and the centre too.", "Densities of states are of both spins, and are converged to about 5%, except beside narrow peaks and in dips. Those at the Fermi level are averaged over about 0.1 eV, so beside a steep edge they take in its tail.", "The rest of the states lies in shells that aren't named, such as most elements' outer s, or in no orbital, as between the atoms. Most metals' empty p shells aren't projected on, so their neighbours' counts and shares take in part of that weight.", "The d shell of Y is wide enough to take in part of the neighbours' states, so its weight in the filled states and at the Fermi level can be too high.", "These states are calculated without spin–orbit coupling, which would split Bi 6p."], "caution": "The crystal's structure or ground state is in some doubt; see the notes after the results.", "structure": {"cell": {"a": 7.619, "c": 3.982}, "sites": [["Y", "3f", 0.3978, 0, 0], ["Rh", "1a", 0, 0, 0], ["Rh", "2d", "1/3", "2/3", 0.5], ["Bi", "3g", 0.7328, 0, 0.5]], "relaxed_in": "r²SCAN", "starting_structure": "a guess, made by putting other elements into another crystal's structure, and relaxing or resizing it with learned potentials"}, "values": {"filled_shells": {"Y 4d": {"electrons_per_atom": 2.0, "centre_eV": -2.59, "lower_mark_eV": null, "upper_mark_eV": -0.6}, "Rh 4d": {"electrons_per_atom": 8.5, "centre_eV": -2.38, "lower_mark_eV": -3.9, "upper_mark_eV": -1.2}, "Bi 6s": {"electrons_per_atom": 1.6, "centre_eV": -11.7, "lower_mark_eV": -12.6, "upper_mark_eV": -8.3}, "Bi 6p": {"electrons_per_atom": 3.4, "centre_eV": -3.55, "lower_mark_eV": -5.3, "upper_mark_eV": -1.0}}, "states_at_the_fermi_level_per_eV_per_atom": 0.51, "mean_states_per_eV_per_atom_in_ranges_from_the_fermi_level": {"−1.5 to 0 eV": 0.62, "−0.3 to 0 eV": 0.45, "0 to 0.3 eV": 0.43, "0 to 1.5 eV": 0.5}, "shares_at_the_fermi_level_percent": {"Rh 4d": 37, "Y 4d": 25, "Bi 6p": 19, "Bi 6s": 5, "the rest": 15}, "states_at_the_fermi_level_per_eV_per_atom_of_its_element": {"Y 4d": 0.38, "Rh 4d": 0.57, "Bi 6s": 0.071, "Bi 6p": 0.28}}, "ground_state": {"method": "r²SCAN", "program": "our DFT code", "energy_above_hull_meV_per_atom": 26, "magnetic_order": "none"}, "notes_on_the_results": {"notes": ["Part of Y 4d lies far down, among the s bands, which pull its lower mark down to −7.2 eV, so that isn't given as a value.", "Within 1.5 eV of the Fermi level the density of states, per eV and atom and averaged over about 0.1 eV, is highest (1.00) at −1.35 eV. Within 1.5 eV of the Fermi level it is lowest (0.30) at −0.40 eV.", "The remaining notes are on the crystal's structure and ground state.", "The crystal lies 26 meV per atom above another structure of this formula, one from our own calculations in space group F-43m."]}, "run_times": {"this_property": ["Our DFT code, r²SCAN single point with density of states (9 atoms, 324 k-points, 1,700-point k-mesh for the density of states): 35 s on 16 vCPUs (AMD EPYC)."]}}